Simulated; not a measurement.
{"formula": "Sc2Pd5Cu", "space_group": "Pbam", "property": "plasma frequency and Fermi velocity", "method": {"name": "r²SCAN", "program": "The DFT code and BoltzTraP2 26.3.1", "known_error": "In our tests on 28 metals, its plasma frequencies missed the measured ones by 13% in the median and were mostly too high, most of all in the magnets Fe and FeSn, at 1.7 and 2.6 times the measured."}, "notes": ["BoltzTraP2 interpolated the bands from 1017 irreducible k-points. The sums over the Fermi surface are at 300 K, without spin–orbit coupling. The plasma frequency is Drude's, unscreened. All electrons are taken to have one mean free path λ, which isn't calculated. Correlations that make electrons heavier are left out."], "values": {"plasma_frequency_eV": 4.07, "rms_fermi_velocity_1e5_m_per_s": 6.69, "resistivity_times_mean_free_path_1e-16_ohm_m2": 21.1, "lowest_plasma_frequency_eV": 3.81, "highest_plasma_frequency_eV": 4.21, "resistivity_times_mean_free_path_along_best_axis_1e-16_ohm_m2": 19.9, "resistivity_times_mean_free_path_along_worst_axis_1e-16_ohm_m2": 22.5}, "structure": {"cell": {"a": 5.549, "b": 11.045, "c": 3.99}, "sites": [["Sc", "4g", 0.2257, 0.13, 0], ["Pd", "2b", 0, 0, 0.5], ["Pd", "4g", 0.2228, 0.3835, 0], ["Pd", "4h", 0.0282, 0.7456, 0.5], ["Cu", "2d", 0, 0.5, 0.5]], "relaxed_in": "r²SCAN", "starting_structure": "a guess, made by putting other elements into another crystal's structure, and relaxing or resizing it with learned potentials"}, "ground_state": {"method": "r²SCAN", "program": "dft", "energy_above_hull_meV_per_atom": 0, "magnetic_order": "none"}, "notes_on_the_results": {"notes": ["The plasma frequency is 4.21 eV along a, 4.17 along b and 3.81 along c, with a root mean square of 4.07. On their own k-mesh, these sums have 0.22 states per eV and atom at the Fermi level.", "The resistivity times λ is 19.9 × 10⁻¹⁶ Ω m² along a, 21.0 along b and 22.5 along c, with a harmonic mean of 21.1."]}, "run_times": {"this_property": ["r²SCAN single point with band energies, 8 runs (16 atoms, 180 k-points): from 17 s (bands at 378 k-points) to 69 s (bands at 320 k-points) on 16 vCPUs, summing to 5.2 min.", "BoltzTraP2, band interpolation and Boltzmann transport, 4 runs (16 atoms, 5 bands): from 8 s (378 irreducible k-points) to 10 s (1,017 irreducible k-points) on 4 vCPUs (Intel Xeon), summing to 37 s.", "Together these used 85 vCPU-minutes."]}}